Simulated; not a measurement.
{"material": "amorphous Sr₅₀Si₃₀Al₂₀ oxide", "family": "silicate, aluminate and oxynitride glasses", "design": {"Al": 20, "Mg": 0, "Sr": 50, "La": 0, "Y": 0, "Sc": 0, "Ta": 0, "Ti": 0, "nitrogen": 0}, "nominal_atomic_percent": {"Sr": 20.83, "Si": 12.5, "Al": 8.33, "O": 58.33}, "method": "One small cell of this glass, which a learned potential quenched from the melt. r²SCAN in the DFT code relaxed the atoms without spin, in a cell whose volume the potential had set, and HSE06 was run on the result. A gap lies between a cell's highest filled and lowest empty levels at Γ, so tail and defect states count. The formation energy is from the elements' crystals and O₂ and N₂ molecules, with no correction. The quench is many orders of magnitude faster than any real melt's, and the glass has no hydrogen or pores, so a deposited film may be denser or lighter. This composition may crystallise or unmix when it is really melted.", "check_against_measurements": "None of these values has been checked against measurements.", "atoms_in_the_cell": {"Al": 6, "O": 46, "Si": 10, "Sr": 17}, "shows_crystalline_order": false, "formation_energy_ev_per_atom": -3.181, "r2scan_gap_ev": 4.07, "hse06_gap_ev": 5.096, "relaxation": {"converged": true, "steps": 6, "energy_change_ev": -0.084, "largest_force_left_ev_per_angstrom": 0.034}, "structure_from_the_learned_potential": {"cubic_cell_side_angstrom": 10.661, "positions_angstrom": {"Al": [[5.514, 3.755, 8.654], [9.215, 9.721, 4.827], [8.813, 10.478, 1.434], [7.756, 6.086, 8.314], [7.623, 3.633, 3.266], [10.159, 2.158, 2.505]], "O": [[9.009, 10.242, 3.169], [6.184, 3.216, 10.166], [3.756, 4.113, 8.949], [10.459, 5.908, 0.586], [4.985, 0.991, 5.148], [3.831, 10.436, 9.901], [2.278, 6.758, 2.221], [9.992, 1.782, 8.144], [0.918, 1.462, 3.269], [9.8, 1.261, 1.022], [4.076, 8.185, 0.638], [0.24, 6.545, 7.282], [5.91, 2.683, 7.345], [4.802, 7.031, 2.962], [6.165, 5.36, 8.353], [7.779, 7.309, 7.031], [3.205, 7.282, 5.21], [10.587, 4.209, 6.018], [7.144, 0.289, 1.012], [0.109, 3.735, 1.973], [1.171, 4.311, 8.428], [5.741, 8.963, 7.468], [5.792, 7.379, 5.379], [8.071, 0.046, 8.414], [10.357, 8.44, 4.805], [4.555, 9.347, 4.061], [7.54, 9.31, 5.31], [8.827, 2.378, 3.626], [3.439, 0.751, 3.031], [9.255, 9.058, 0.612], [7.886, 6.924, 9.799], [8.329, 4.693, 1.978], [6.144, 2.826, 2.8], [2.781, 3.242, 3.73], [7.349, 4.433, 4.798], [2.618, 10.587, 5.552], [10.274, 6.034, 3.203], [9.047, 4.841, 8.033], [0.026, 9.875, 8.199], [2.487, 2.08, 7.787], [3.046, 4.44, 6.46], [4.166, 5.571, 0.848], [2.487, 2.279, 1.149], [1.625, 9.225, 0.213], [2.882, 8.132, 8.81], [9.556, 0.341, 6.048]], "Si": [[9.927, 5.147, 1.901], [3.77, 6.896, 1.654], [2.635, 3.686, 7.836], [6.726, 8.37, 6.355], [3.087, 8.988, 10.192], [9.529, 0.251, 7.734], [10.622, 4.971, 7.466], [2.374, 2.018, 2.752], [3.81, 0.091, 4.503], [4.518, 7.744, 4.402]], "Sr": [[6.915, 9.13, 9.896], [1.004, 1.848, 5.804], [1.398, 8.625, 6.528], [6.508, 5.427, 0.538], [4.937, 1.665, 0.876], [6.756, 0.494, 3.546], [4.213, 6.62, 7.533], [8.304, 2.868, 6.37], [8.993, 6.305, 5.161], [4.963, 3.443, 5.007], [1.757, 5.363, 4.363], [1.246, 0.843, 9.922], [0.328, 8.263, 2.293], [4.583, 0.554, 7.573], [1.999, 4.612, 0.371], [10.363, 7.776, 9.623], [8.239, 2.046, 9.954]]}}, "structure_relaxed_by_dft": {"cubic_cell_side_angstrom": 10.661, "positions_angstrom": {"Al": [[5.513, 3.743, 8.629], [9.209, 9.72, 4.843], [8.809, 10.465, 1.431], [7.742, 6.089, 8.301], [7.622, 3.617, 3.254], [10.16, 2.145, 2.502]], "O": [[8.995, 10.218, 3.173], [6.183, 3.178, 10.135], [3.753, 4.107, 8.948], [10.466, 5.88, 0.56], [4.968, 1.02, 5.142], [3.795, 10.459, 9.897], [2.273, 6.722, 2.191], [10.014, 1.788, 8.148], [0.92, 1.448, 3.266], [9.815, 1.239, 1.022], [4.06, 8.239, 0.696], [0.267, 6.528, 7.241], [5.896, 2.688, 7.31], [4.782, 7.022, 2.985], [6.157, 5.351, 8.325], [7.786, 7.314, 7.021], [3.193, 7.295, 5.218], [10.593, 4.173, 6.016], [7.144, 0.296, 1.015], [0.129, 3.729, 1.986], [1.157, 4.316, 8.439], [5.736, 8.961, 7.484], [5.778, 7.379, 5.39], [8.118, 0.045, 8.433], [10.353, 8.442, 4.835], [4.553, 9.356, 4.082], [7.529, 9.319, 5.333], [8.817, 2.359, 3.616], [3.431, 0.749, 3.035], [9.246, 9.05, 0.597], [7.876, 6.913, 9.792], [8.344, 4.644, 1.944], [6.139, 2.817, 2.795], [2.766, 3.234, 3.744], [7.363, 4.427, 4.779], [2.613, 10.568, 5.555], [10.252, 6.03, 3.184], [9.042, 4.852, 7.994], [0.063, 9.886, 8.189], [2.491, 2.095, 7.762], [3.017, 4.47, 6.469], [4.216, 5.624, 0.82], [2.503, 2.288, 1.162], [1.609, 9.249, 0.246], [2.867, 8.116, 8.877], [9.549, 0.35, 6.054]], "Si": [[9.938, 5.13, 1.879], [3.775, 6.914, 1.658], [2.624, 3.7, 7.837], [6.718, 8.363, 6.367], [3.072, 9.011, 10.231], [9.565, 0.263, 7.743], [10.625, 4.966, 7.445], [2.371, 2.018, 2.757], [3.806, 0.101, 4.507], [4.509, 7.756, 4.416]], "Sr": [[6.969, 9.129, 9.891], [1.001, 1.828, 5.799], [1.394, 8.611, 6.538], [6.534, 5.384, 0.51], [4.95, 1.658, 0.883], [6.745, 0.487, 3.525], [4.179, 6.629, 7.567], [8.292, 2.869, 6.36], [8.974, 6.311, 5.13], [4.959, 3.498, 4.989], [1.729, 5.362, 4.372], [1.247, 0.84, 9.958], [0.341, 8.291, 2.316], [4.569, 0.562, 7.558], [2.033, 4.645, 0.384], [10.39, 7.776, 9.641], [8.283, 2.07, 9.964]]}}, "run_times": ["a learned potential's quench at 7 K/ps in LAMMPS, 4 melts to a run, 4 runs (396 to 403 atoms): 2,318 to 2,342 s each on 4 vCPUs (Intel Xeon).", "a learned potential's quench of 6 small cells in LAMMPS (79 atoms): 168 s on 4 vCPUs (AMD EPYC).", "r²SCAN relaxation, 6 runs (77 to 84 atoms): 19 to 51 s each on 16 vCPUs (AMD EPYC, Intel Xeon).", "r²SCAN single point, 6 runs (77 to 84 atoms): 5 to 19 s each on 16 vCPUs (AMD EPYC, Intel Xeon).", "HSE06 single point, 6 runs (77 to 84 atoms): 14 to 30 s each on 16 vCPUs (AMD EPYC, Intel Xeon)."]}